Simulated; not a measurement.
{"material": "Fd-3m TiW(100) [bcc (100)] on Pnnm OsAs₂(101)", "family": "metals on semiconductors and insulators", "design": {"substrate": "OsAs2", "film": "TiW", "fit": 1}, "method": "One abrupt interface between two stoichiometric slabs in vacuum, at 0 K, with the film strained to the substrate. Indices are on the axes of each space group's standard setting. Each crystal was relaxed beforehand in r²SCAN+rVV10 in VASP. The learned potential PET-MAD ranked its faces and endings, and with D3 chose the arrangement, and but for magnetic metals and some other magnets set the film's thinning and inner displacements and each slab's far face, which DFT holds as they are. r²SCAN+rVV10 in our DFT code (PAW, 480 eV, dipole correction) relaxed up to 6 Å on each side of the interface, and the same atoms of each slab alone, for up to three pairs of endings. The values are those of the pair with the highest work of separation less the cost of its two cuts, which is the potential's less what the bare slabs gain in DFT. Band edges are those of the unstrained bulk crystals in HSE06, plus any spin–orbit shift from r²SCAN in VASP, lined up by the atoms' potentials in each slab's middle, and followed to the interface along any field there.", "check_against_measurements": {"summary": "The barriers were compared with published measurements on 249 pairs, whatever face was measured and with a pair's two barriers related by its measured gap, and were 0.45 eV off for electrons and 0.53 for holes (root mean square), with the largest misses on wide gaps. Their differences between two substrates under one metal beat predicting none, though for electrons only narrowly without the gaps of over 5 eV, but those between two metals on one substrate didn't: they were 0.44 eV off against 0.38, though 70% of those measured at 0.2 eV or more had the right sign. The works were compared with those of 62 pairs, mostly from liquid drops on ceramics or glass and then raised by 28% (the median by which the solid metals' calculated surface energies exceed their liquids' measured surface tensions), and were 0.76 J/m² too high on average, most of all on nitrides, SiC and diamond, and their differences were worse than predicting none (1.04 against 0.54 J/m²). The dipole is unchecked. Where two metals' barriers were calculated to differ by 0.65 eV or more, the measured difference was typically a third of that, so a ranking of metals is the calculation's, and may not hold in real contacts. The 25 electron barriers that were calculated at 0.6 eV or less, with 1.5 eV or more for holes, were 0.5 eV too low on average. About a fifth of the library was added after this comparison: most of its magnets, ordered alloys and semimetals, every crystal of over 24 atoms, and those with Pr, Nd or a noble gas. Eleven electron barriers with those metals, seven of them Cr's, were then 0.77 eV off, or 0.43 without Cr on BN, which was 2.2 eV too low. Three more were stopped unfinished.", "properties": {"electron barrier": {"bar": "missed, with an error in a change of substrate of 0.63 eV, against a bar of 0.40 and 1.31 for predicting no change", "least_change_taken_as_resolved": "0.65 eV"}, "hole barrier": {"bar": "missed, with an error in a change of substrate of 0.80 eV, against a bar of 0.40 and 1.71 for predicting no change", "least_change_taken_as_resolved": "0.8 eV"}}, "failed": {"a barrier's change between two metals on one substrate": "an error of 0.44 eV, against a bar of 0.40 and 0.38 for predicting no change", "work of separation": "an error in a change of 1.04 J/m², against a bar of 0.45 and 0.54 for predicting no change"}}, "known_limit": "Against measurements of liquid metals on crystals with a gap, this method's works of separation did worse than predicting no change. They are those of ideal, clean faces, and can be many times the measured ones, above all on diamond, SiC and nitrides.", "warnings": ["TiW is a small ordered cell, which stands for a crystal whose mixed atoms are usually disordered.", "Nothing tests how far the two crystals would react in time, or whether this interface could be grown. Other faces, endings or oxygen contents can give very different values."], "caution": "Some of these results are doubtful; see the notes after them.", "substrate": {"formula": "OsAs2", "space_group": "Pnnm", "lattice_lengths_A": [5.411, 6.197, 3.027], "face": "(101)", "cells_in_the_ending": 1, "outer_planes_before_relaxing": "As₂, Os₂ at 0.5 Å, As₂ at 0.9 Å, As₂ at 2.6 Å", "on_the_relaxed_bare_face": "each element's outermost atom lies at a depth of 0.0 Å for As and 0.5 Å for Os", "hse06_gap_eV": 1.25, "r2scan_rvv10_gap_without_spin_orbit_coupling_eV": 0.81, "spin_orbit_coupling_included": true, "bare_ionisation_energy_eV": 5.36, "bare_electron_affinity_eV": 4.1}, "film": {"formula": "TiW", "space_group": "Fd-3m", "lattice_lengths_A": [6.341, 6.341, 6.341], "face": "(100)", "cells_in_the_ending": 1, "outer_planes_before_relaxing": "TiW, TiW at 1.6 Å", "on_the_relaxed_bare_face": "each element's outermost atom lies at a depth of 0.0 Å for Ti and 0.2 Å for W", "note": "The lattice lengths are the unstrained crystal's, and the bare levels the strained film's.", "bare_work_function_eV": 4.0}, "fit": "2 cells of TiW(100) on 1 of OsAs₂(101), with [010] along [010], in 38.4 Å² and 86 atoms; the film is strained by −2.2% and −2.3% in the plane and +2.9% along its normal", "values": {"electron_barrier_eV": 0.55, "hole_barrier_eV": 0.7, "work_of_separation_J_per_m2": 4.21, "shortest_distance_across_A": 2.51, "interface_dipole_eV": -0.65}, "standard_errors": {}, "definitions": {"electron_barrier_eV": "The substrate's conduction edge less the Fermi level.", "hole_barrier_eV": "The Fermi level less the substrate's valence edge.", "work_of_separation_J_per_m2": "The energy to part the interface into two relaxed slabs, with the film still strained.", "shortest_distance_across_A": "The shortest distance between an atom of the substrate and one of the film.", "interface_dipole_eV": "How far joining raises the film's levels against the substrate's, from where a common vacuum level puts them."}, "search": ["the learned potential PET-MAD, with D3's dispersion, relaxed 32 placings, and has a work of separation of 4.42 J/m² for this one", "OsAs₂ ends, before relaxing and in one cell of its face, in As₂, Os₂ at 0.5 Å, As₂ at 0.9 Å, As₂ at 2.6 Å", "TiW ends, before relaxing and in one cell of its face, in TiW, TiW at 1.6 Å", "TiW's indices are on its ordered cell's axes, and its (100) is the (100) face of its parent bcc"], "other_endings": [], "bonding": "shortest distance across 2.51 Å (Ti–As, the film's atom first); contacts within 1.17 times their covalent radii and 0.7 Å of both atoms' shortest: Ti–As 13.0 per nm² at 2.51–2.81 Å, W–As 13.0 per nm² at 2.52–3.07 Å, W–Os 5.2 per nm² at 2.64–2.73 Å, Ti–Os 7.8 per nm² at 3.07–3.16 Å", "structure": {"cell_A": [[6.197, 0.0, 0.0], [0.0, 6.2, 0.0], [0.0, 0.0, 50.4]], "symbols": "As As Os Os As As As As Os Os As As As As Os Os As As As As Os Os As As As As Os Os As As As As Os Os As As As As Os Os As As As As Os Os As As As As Os Os As As Ti W Ti W Ti W Ti W Ti W Ti W Ti W Ti W Ti W Ti W Ti W Ti W Ti W Ti W Ti W Ti W", "substrate_atoms": 54, "positions_from_the_learned_potential_A": [[2.25, 4.87, 7.64], [0.85, 1.77, 7.65], [0.08, 5.75, 8.13], [3.01, 2.65, 8.13], [3.94, 0.38, 8.25], [5.35, 3.48, 8.25], [2.27, 3.38, 10.25], [0.82, 0.28, 10.25], [6.19, 4.18, 10.69], [3.11, 1.08, 10.69], [3.94, 5.02, 11.1], [5.36, 1.91, 11.1], [2.27, 1.86, 12.87], [0.83, 4.96, 12.87], [0.0, 2.67, 13.32], [3.1, 5.77, 13.32], [3.93, 3.47, 13.77], [5.37, 0.37, 13.77], [2.27, 0.38, 15.51], [0.83, 3.48, 15.51], [0.0, 1.19, 15.96], [3.1, 4.29, 15.96], [3.93, 2.0, 16.41], [5.37, 5.1, 16.41], [2.27, 5.11, 18.15], [0.83, 2.01, 18.15], [0.0, 5.91, 18.6], [3.1, 2.81, 18.6], [3.93, 0.52, 19.05], [5.37, 3.62, 19.05], [2.27, 3.63, 20.79], [0.83, 0.53, 20.79], [0.0, 4.43, 21.24], [3.1, 1.33, 21.24], [3.93, 5.24, 21.69], [5.37, 2.14, 21.69], [2.27, 2.15, 23.43], [0.83, 5.25, 23.43], [0.0, 2.96, 23.89], [3.1, 6.06, 23.89], [3.93, 3.76, 24.34], [5.37, 0.66, 24.34], [2.27, 0.66, 26.06], [0.83, 3.74, 26.07], [6.2, 1.46, 26.54], [3.1, 4.56, 26.53], [3.92, 2.25, 27.01], [5.38, 5.39, 26.99], [2.22, 5.22, 28.67], [0.84, 2.17, 28.81], [0.02, 6.11, 29.25], [3.12, 2.98, 29.22], [3.81, 0.57, 29.92], [5.36, 3.83, 29.42], [3.66, 0.49, 42.76], [0.56, 0.47, 42.5], [5.21, 5.13, 41.11], [5.21, 2.03, 41.09], [0.56, 0.48, 39.49], [3.66, 0.48, 39.46], [5.21, 2.03, 37.85], [5.21, 5.13, 37.85], [3.66, 0.48, 36.23], [0.57, 0.48, 36.23], [5.19, 5.14, 34.6], [5.2, 2.03, 34.61], [0.57, 0.47, 33.03], [3.64, 0.49, 32.93], [5.34, 2.12, 31.27], [5.27, 5.12, 31.57], [0.56, 3.59, 42.76], [3.66, 3.58, 42.5], [2.11, 2.03, 41.11], [2.11, 5.13, 41.09], [3.66, 3.58, 39.49], [0.56, 3.58, 39.46], [2.11, 5.13, 37.85], [2.11, 2.03, 37.85], [0.57, 3.58, 36.23], [3.66, 3.58, 36.23], [2.13, 2.01, 34.58], [2.13, 5.12, 34.61], [3.64, 3.56, 32.97], [0.58, 3.56, 33.03], [2.02, 5.04, 31.24], [2.02, 1.98, 31.4]], "relaxed_positions_A": [[2.25, 4.87, 7.64], [0.85, 1.77, 7.65], [0.08, 5.75, 8.13], [3.01, 2.65, 8.13], [3.94, 0.38, 8.25], [5.35, 3.48, 8.25], [2.27, 3.38, 10.25], [0.82, 0.28, 10.25], [6.19, 4.18, 10.69], [3.11, 1.08, 10.69], [3.94, 5.02, 11.1], [5.36, 1.91, 11.1], [2.27, 1.86, 12.87], [0.83, 4.96, 12.87], [0.0, 2.67, 13.32], [3.1, 5.77, 13.32], [3.93, 3.47, 13.77], [5.37, 0.37, 13.77], [2.27, 0.38, 15.51], [0.83, 3.48, 15.51], [0.0, 1.19, 15.96], [3.1, 4.29, 15.96], [3.93, 2.0, 16.41], [5.37, 5.1, 16.41], [2.27, 5.11, 18.15], [0.83, 2.01, 18.15], [0.0, 5.91, 18.6], [3.1, 2.81, 18.6], [3.93, 0.52, 19.05], [5.37, 3.62, 19.05], [2.27, 3.63, 20.79], [0.83, 0.53, 20.79], [0.0, 4.43, 21.24], [3.1, 1.33, 21.24], [3.93, 5.24, 21.69], [5.37, 2.14, 21.69], [2.27, 2.15, 23.43], [0.83, 5.25, 23.43], [0.0, 2.96, 23.89], [3.1, 6.06, 23.89], [3.93, 3.76, 24.34], [5.37, 0.66, 24.34], [2.26, 0.69, 26.06], [0.8, 3.77, 26.07], [6.18, 1.49, 26.53], [3.08, 4.59, 26.52], [3.91, 2.27, 27.01], [5.35, 5.4, 26.95], [2.15, 5.21, 28.66], [0.85, 2.15, 28.81], [-0.03, 6.11, 29.14], [3.09, 3.02, 29.21], [3.83, 0.67, 29.98], [5.33, 3.84, 29.53], [3.8, 0.56, 42.88], [0.7, 0.55, 42.61], [5.35, 5.2, 41.22], [5.35, 2.1, 41.21], [0.7, 0.55, 39.61], [3.8, 0.55, 39.57], [5.35, 2.11, 37.96], [5.35, 5.21, 37.96], [3.8, 0.56, 36.33], [0.7, 0.55, 36.33], [5.32, 5.22, 34.67], [5.33, 2.11, 34.69], [0.72, 0.55, 33.14], [3.8, 0.58, 33.01], [5.7, 2.07, 31.27], [5.45, 5.24, 31.63], [0.7, 3.66, 42.88], [3.8, 3.65, 42.61], [2.25, 2.1, 41.22], [2.25, 5.2, 41.21], [3.8, 3.65, 39.61], [0.7, 3.65, 39.57], [2.25, 5.21, 37.96], [2.25, 2.11, 37.96], [0.7, 3.66, 36.32], [3.8, 3.66, 36.33], [2.28, 2.11, 34.68], [2.27, 5.21, 34.7], [3.79, 3.65, 33.0], [0.72, 3.67, 33.13], [2.05, 5.22, 31.23], [2.22, 2.17, 31.56]], "largest_force_eV_per_A": 0.054}, "notes_on_the_results": {"warnings": ["The slab of OsAs₂ carries a field, by which its levels are put 0.31 eV lower at the interface than in its middle. The values are less sure for that.", "Alone, the slab of OsAs₂ has states deep in its gap, as a face that isn't fully reconstructed does. Its bare levels, the dipole and the work may therefore be far from a real surface's, and so may the line-up where the crystals hardly bond."]}, "run_times": ["structure search with the learned potential PET-MAD and D3 (86 atoms): 156 s on 16 vCPUs (AMD EPYC).", "r²SCAN+rVV10 potentials and edges of a bulk crystal in our DFT code (6 atoms): 11 s on 16 vCPUs (Intel Xeon).", "HSE06 band edges of a bulk crystal in our DFT code (6 atoms): 9 s on 16 vCPUs (AMD EPYC).", "r²SCAN+rVV10 relaxation of a slab in our DFT code, 3 runs (32 to 86 atoms): 108 to 1,361 s each on 16 vCPUs (AMD EPYC, Intel Xeon).", "r²SCAN+rVV10 single point of a slab in our DFT code, 3 runs (32 to 86 atoms): 35 to 390 s each on 16 vCPUs (AMD EPYC)."]}